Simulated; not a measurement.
{"property": "nucleation of a metal on a surface: a small cluster, flat against heaped", "metal": "Zn", "atoms": 2, "substrate": "a free monolayer of MoS₂, with one top S in 16 missing", "series": ["Zn clusters on a free monolayer of MoS₂, with one top S in 16 missing, by the number of atoms", "Clusters of 2 atoms on a free monolayer of MoS₂, with one top S in 16 missing, by the metal", "Clusters of 2 Zn atoms, by the substrate"], "slab": "The sheet has the bulk crystal's lattice, and one atom is held so that it can't drift. Its cell has 47 atoms.", "method": "Plane-wave PAW DFT, with a dipole correction, a 2×2 k-mesh and 0.03 eV of Gaussian smearing, from which the energies are extrapolated to none. r²SCAN+rVV10 (cutoff 450 eV) chose the structures. PBEsol (420 eV) and rev-vdW-DF2 (420 eV) relaxed those again wherever they give a value, with no wider search. All are on r²SCAN+rVV10's lattice. HSE06+D3(BJ) (420 eV) gives single points on r²SCAN+rVV10's structures. In the DFT code each final energy had a search for lower electronic states with collinear spins, which doesn't try every magnetic order. There is no spin–orbit, zero-point or thermal term, and no vibrations were calculated. The free atom is in each method's lowest state, which needn't be the real atom's.", "search": "The learned potentials PET-MAD-S v1.6.0 and PET-OMat-S v1.0.0 (with D3) and a third one relaxed 350 random, grown and altered starts, and any that split or came within 4.3 Å of its periodic image was dropped. r²SCAN+rVV10 at 450 eV on a 1×1 k-mesh shifted off Γ began to relax 12 of their low structures, and went on with 6, of which 2 had the full settings. A potential also chose some of the relaxations' steps, but every structure here ends on DFT's own forces (at most 0.06 eV/Å, or 0.08 in the other relaxed methods).", "definitions": "A cluster is heaped if an atom sits on top of others, or stands over 1.2 Å above one and clearly further from the slab, so an upright one counts. Any other is called flat, and can be tilted, puckered or even three-dimensional. Either may be a saddle. One under which a bond of the slab has parted counts apart, as reacted. Reactions, alloying and defects weren't searched for. But for their difference, the energies are of the lower of flat and heaped, and a positive binding is a gain.", "known_errors": "This method missed our own marks against measurements. In r²SCAN+rVV10, dimers' binding on metals had a median error of 47% (0.09 eV; always guessing the measured median gives 34%), too strong in 6 of 14, with the right sign in 10 of 11 changes over 0.1 eV. Lone atoms' binding, nearly all on metals, had a median error of 26% (0.53 eV; always guessing the measured median gives 15%), too strong in 21 of 26, with the right sign in 48 of 62 changes over 0.1 eV. Whether the flat cluster of six is the lower gave the observed wetting in 50 of 59 pairs, and wrongly said 'wets' in 9 and 'does not wet' in 0, while guessing that metals alone are wetted gets 50. No nitride, silica or passivated face was among these. A search of twice the effort from another seed, on 25 random pairs of this sort, ended over 0.1 eV lower for 8 of 129 structures and as much higher for 1 (by at most 1.2 eV, or 11% of that one's binding against free atoms). It found 6 forms that the first hadn't, and missed 3. With a denser mesh (and a metal one layer thicker) or a wider sheet, the binding per atom of 12 clusters of four against free atoms moved by at most 0.09 eV (2%). Heaped less flat moved by at most 0.11 eV (10% of its mean size), but for one case whose new search missed the lowest heap, by 2.0 eV.", "doubts": ["The lone adatom sits in the cell's one vacancy, so a binding against lone adatoms or smaller clusters sets one cluster on one vacancy against parts that each have their own. It's far weaker than the binding of an atom that arrives over the perfect sheet, and a negative value doesn't mean that the atoms repel."], "note": "Its flat form's atoms differ in height by 1.6 Å, so that form isn't a level layer.", "energies_eV": {"binding per atom, against lone adatoms": {"r²SCAN+rVV10": -0.01, "PBEsol": 0.0, "rev-vdW-DF2": 0.13, "HSE06+D3(BJ)": -0.22}, "binding of the last atom, against a lone adatom": {"r²SCAN+rVV10": -0.02, "PBEsol": -0.01, "rev-vdW-DF2": 0.27, "HSE06+D3(BJ)": -0.45}, "energy per atom over the bulk metal": {"r²SCAN+rVV10": 0.6, "PBEsol": 0.62, "rev-vdW-DF2": 0.44}, "binding per atom, against free atoms": {"r²SCAN+rVV10": 1.09, "PBEsol": 0.97, "rev-vdW-DF2": 0.67, "HSE06+D3(BJ)": 1.29}}, "agreement_on_the_sign": {"binding per atom, against lone adatoms": "the methods disagree"}, "changes_of_form": ["In rev-vdW-DF2 the flat cluster became heaped."], "forms_not_found": {"heaped": "Of the heaped structures that r²SCAN+rVV10 followed, 8 became flat."}, "structures_in_r²SCAN+rVV10": {"surface_cell_ang": [[12.69, 0.0], [-6.35, 10.99]], "flat": {"shape": "a line", "raised_atoms": 0, "distances_between_neighbours_ang": [2.39], "each_atom's_nearest_in_the_slab_ang": ["Mo 2.61, Mo 2.76, Mo 2.77, S 3.00", "S 2.72, S 2.77"], "heights_over_the_clean_slab's_highest_atom_but_H_ang": [0.33, 1.92], "largest_move_of_a_slab_atom_but_H_ang": 0.12, "bader_charge_e": 0.56, "atoms'_Hirshfeld_moments_muB": [0.2, 0.0], "moment_of_the_cell_muB": 2.0, "highest_filled_and_lowest_empty_level_on_the_mesh_from_the_vacuum_eV": [-5.04, -4.37], "binding_within_the_cluster_lifted_off_and_frozen_eV": -0.15, "binding_of_that_frozen_cluster_to_the_slab_eV": 2.32, "distance_to_its_periodic_image_ang": 11.3, "atoms_from_its_middle_ang": ["Zn 0.03 -0.89 -0.80", "Zn -0.03 0.89 0.80"], "nearest_slab_atoms_ang": ["Mo 0.01 -2.58 -2.78", "S -1.56 1.99 -1.16", "Mo 1.61 0.20 -2.77", "S 1.59 1.99 -1.17", "Mo -1.59 0.20 -2.77", "S 1.58 -3.42 -1.16", "S -1.56 -3.42 -1.16", "S 3.14 -0.72 -1.16", "S -3.12 -0.72 -1.16"]}}, "states_in_HSE06+D3(BJ)": {"flat": {"moment_of_the_cell_muB": 2.0, "highest_filled_and_lowest_empty_level_on_the_mesh_from_the_vacuum_eV": [-5.33, -4.05]}, "clean slab": {"band_edges_from_the_vacuum_on_a_3x3_mesh_through_Gamma_eV": [-6.25, -4.62]}}, "lone_adatom": {"binding_against_the_free_atom_eV": {"r²SCAN+rVV10": 1.09, "PBEsol": 0.97, "rev-vdW-DF2": 0.53, "HSE06+D3(BJ)": 1.51}, "in_r²SCAN+rVV10": {"each_atom's_nearest_in_the_slab_ang": ["Mo 2.62, Mo 2.62, Mo 2.62"], "heights_over_the_clean_slab's_highest_atom_but_H_ang": [0.21], "largest_move_of_a_slab_atom_but_H_ang": 0.14, "bader_charge_e": 0.35, "atoms'_Hirshfeld_moments_muB": [0.2], "moment_of_the_cell_muB": 2.0, "highest_filled_and_lowest_empty_level_on_the_mesh_from_the_vacuum_eV": [-5.37, -4.62]}}, "free_atom's_unpaired_electrons": {"r²SCAN+rVV10": 0.0, "PBEsol": 0.0, "rev-vdW-DF2": 0.0, "HSE06+D3(BJ)": 0.0}, "bulk_metal_cohesive_energy_eV": {"r²SCAN+rVV10": 1.69, "PBEsol": 1.58, "rev-vdW-DF2": 1.1}, "clean_slab_in_r²SCAN+rVV10": {"band_edges_from_the_vacuum_on_a_3x3_mesh_through_Gamma_eV": [-6.02, -4.85]}, "run_times": ["relaxations with a learned potential, and not DFT, 6 runs (48 to 49 atoms): 1 to 11 s each on one shared H100.", "search for a cluster's structures on the learned potential PET-MAD-S v1.6.0, 2 runs (48 to 49 atoms): 121 to 195 s each on 8 vCPUs (AMD EPYC).", "search for a cluster's structures on the learned potential PET-OMat-S v1.0.0, 2 runs (48 to 49 atoms): 114 to 137 s each on 8 vCPUs (AMD EPYC).", "r²SCAN+rVV10 points of a first look at a cluster (first steps chosen on PET-MAD-S v1.6.0, corrected to them), in the DFT code, 6 runs (48 to 49 atoms): 17 to 22 s each on one H100.", "r²SCAN+rVV10 points of a first look at a cluster (first steps chosen on PET-OMat-S v1.0.0, corrected to them), in the DFT code, 6 runs (48 to 49 atoms): 16 to 36 s each on one H100.", "r²SCAN+rVV10 points of a first look at a cluster, in the DFT code, 6 runs (48 to 49 atoms): 9 to 10 s each on one H100.", "r²SCAN+rVV10 points that relax a cluster (first steps chosen on PET-OMat-S v1.0.0, corrected to them), in the DFT code, 4 runs (49 atoms): 14 to 26 s each on one H100.", "r²SCAN+rVV10 points that relax a cluster, in the DFT code, 2 runs (49 atoms): 12 to 14 s each on one H100.", "r²SCAN+rVV10 points that relax a cluster, with the search for lower states (first steps chosen on PET-OMat-S v1.0.0, corrected to them), in the DFT code (49 atoms): 29 s on one H100.", "r²SCAN+rVV10 points that relax a cluster, with the search for lower states, in the DFT code (49 atoms): 25 s on one H100.", "PBEsol points that relax a cluster, with the search for lower states (first steps chosen on PET-OMat-S v1.0.0, corrected to them), in the DFT code (49 atoms): 21 s on one H100.", "rev-vdW-DF2 points that relax a cluster, with the search for lower states (first steps chosen on PET-OMat-S v1.0.0, corrected to them), in the DFT code (49 atoms): 32 s on one H100.", "HSE06+D3(BJ) single point of a cluster on its slab, with the search for lower states, in the DFT code, 2 runs (48 to 49 atoms): 32 to 41 s each on one H100.", "r²SCAN+rVV10 single points of a cluster lifted off its slab, with the search for lower states, in the DFT code (2 atoms): 10 s on one H100.", "r²SCAN+rVV10 relaxation of a clean slab (47 atoms): 125 s on 16 vCPUs (AMD EPYC).", "test of whether clusters break a slab's bonds, on the learned potential PET-MAD-S v1.6.0 (51 atoms): 99 s on 4 vCPUs (Intel Xeon).", "test of whether clusters break a slab's bonds, on the learned potential PET-OMat-S v1.0.0 (51 atoms): 86 s on 4 vCPUs (AMD EPYC).", "drawing of a cluster's random starts, 14 runs (48 to 53 atoms): 2 to 6 s each on 4 vCPUs (AMD EPYC, Intel Xeon).", "r²SCAN+rVV10 points that relax a cluster (first steps chosen on PET-MAD-S v1.6.0, corrected to them), in the DFT code (48 atoms): 27 s on one H100.", "r²SCAN+rVV10 points that relax a cluster, with the search for lower states (first steps chosen on PET-MAD-S v1.6.0, corrected to them), in the DFT code (48 atoms): 83 s on one H100.", "PBEsol relaxation of a clean slab, 2 runs (47 atoms): 14 to 40 s each on 16 vCPUs (AMD EPYC).", "PBEsol points that relax a cluster, with the search for lower states (first steps chosen on PET-MAD-S v1.6.0, corrected to them), in the DFT code (48 atoms): 32 s on one H100.", "rev-vdW-DF2 relaxation of a clean slab, 2 runs (47 atoms): 23 to 50 s each on 16 vCPUs (AMD EPYC).", "rev-vdW-DF2 points that relax a cluster, with the search for lower states (first steps chosen on PET-MAD-S v1.6.0, corrected to them), in the DFT code (48 atoms): 35 s on one H100.", "r²SCAN+rVV10 single point of a clean slab, with the search for lower states, in the DFT code (47 atoms): 124 s on 16 vCPUs (AMD EPYC).", "r²SCAN+rVV10 states of a free atom in the DFT code (1 atoms): 23 s on 8 vCPUs (AMD EPYC).", "r²SCAN+rVV10 relaxation of a bulk metal in the DFT code (2 atoms): 10 s on 8 vCPUs (AMD EPYC).", "r²SCAN+rVV10 single point of a clean slab, for its band edges, in the DFT code (47 atoms): 10 s on one H200.", "PBEsol single point of a clean slab, with the search for lower states, in the DFT code (47 atoms): 35 s on 16 vCPUs (AMD EPYC).", "PBEsol states of a free atom in the DFT code (1 atoms): 11 s on 8 vCPUs (AMD EPYC).", "PBEsol relaxation of a bulk metal in the DFT code (2 atoms): 8 s on 8 vCPUs (AMD EPYC).", "rev-vdW-DF2 single point of a clean slab, with the search for lower states, in the DFT code (47 atoms): 39 s on 16 vCPUs (AMD EPYC).", "rev-vdW-DF2 states of a free atom in the DFT code (1 atoms): 14 s on 8 vCPUs (AMD EPYC).", "rev-vdW-DF2 relaxation of a bulk metal in the DFT code (2 atoms): 12 s on 8 vCPUs (AMD EPYC).", "HSE06+D3(BJ) single point of a clean slab, with the search for lower states, in the DFT code (47 atoms): 30 s on one H100.", "HSE06+D3(BJ) states of a free atom in the DFT code (1 atoms): 31 s on 8 vCPUs (AMD EPYC 9755).", "HSE06+D3(BJ) single point of a clean slab, for its band edges, in the DFT code (47 atoms): 10 s on one H100."]}